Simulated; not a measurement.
{"formula": "EuP6N12H4", "space_group": "Fmm2", "property": "effective masses", "method": {"name": "r²SCAN without spin–orbit coupling or phonons, as the bare bands' conductivity masses, averaged over each edge's carriers at 300 K", "program": "The DFT code and BoltzTraP2 26.3.1", "known_error": "We have no test on magnets or on bands as narrow as its holes', whose masses depend strongly on the functional, and whose real carriers often hop as small polarons."}, "notes": ["A carrier's mass is the harmonic mean over directions.", "The distance to the next band is the least at one k-point, among the states within 0.1 eV of the edge.", "A density-of-states mass is that of one band with both spins which would hold as many carriers.", "Spin–orbit coupling on its heavy atoms can change the masses markedly.", "The moments are held in their order, which a real crystal may have lost at 300 K. Another order, even of nearly the same energy, can halve or double a heavy mass.", "Values are capped at 50 mₑ. A heavier mass is only rough, and the interpolation's noise can make it far too light.", "r²SCAN puts europium's filled 4f states too high, so the holes here may be theirs where a real crystal's aren't.", "Coordinates of k are in the reciprocal axes of the conventional cell.", "The remaining notes are on the crystal's structure and ground state.", "r²SCAN can make the volume of a compound of divalent Eu 5% too small.", "r²SCAN puts europium's filled 4f states too high, so the real gap may be much wider than r²SCAN's.", "r²SCAN can choose the wrong magnetic order, or give one to a crystal that really has none."], "caution": "Some of these results are doubtful; see the notes after them.", "structure": {"cell": {"a": 8.69, "b": 22.871, "c": 4.94}, "sites": [["Eu", "4a", 0, 0, 0.0049], ["P", "8c", 0, 0.2143, 0.4459], ["P", "16e", 0.1634, 0.0973, 0.4945], ["N", "8c", 0, 0.0715, 0.5856], ["N", "8c", 0, 0.2283, 0.1267], ["N", "16e", 0.1483, 0.1711, 0.5212], ["N", "16e", 0.1985, 0.0774, 0.1877], ["H", "16e", 0.247, 0.1911, 0.0089]], "relaxed_in": "r²SCAN", "starting_structure": "a guess, made by putting other elements into another crystal's structure, and relaxing or resizing it with learned potentials"}, "values": {"electron_mass_mₑ": 0.89, "electron_masses_by_direction_mₑ": {"along c": 0.8, "along b": 0.82, "along a": 1.1}, "electron_density_of_states_mass_mₑ": 0.63, "effective_density_of_conduction_states_at_300_K_per_cm3": 1.3e+19, "conduction_bottom_at": "zone-boundary point k = (0, 1, 0)", "distance_to_the_next_conduction_band_of_its_spin_eV": 0.22, "distance_to_the_conduction_bottom_of_the_other_spin_eV": 0.04, "hole_mass_mₑ": "over 50", "hole_masses_by_direction_mₑ": {"along c": "over 50", "along a": "over 50", "along b": "over 50"}, "hole_density_of_states_mass_mₑ": "over 50", "valence_top_at": "zone-boundary point k = (0, 1, 0)", "distance_to_the_next_valence_band_of_its_spin_eV": 0.0, "distance_to_the_valence_top_of_the_other_spin_eV": "over 3"}, "ground_state": {"method": "r²SCAN", "program": "dft", "energy_above_hull_meV_per_atom": 0, "magnetic_order": "ferromagnetic", "kind_of_order_is_decided_in_this_method": false}, "notes_on_the_results": {"notes": ["Holes, whose edge lies at the zone-boundary point k = (0, 1, 0): 290 mₑ along c, 340 along a and 20000 along b, with a harmonic mean of 470. Their density-of-states mass, that of one band with both spins which would hold as many carriers as all their valleys do, is 51 mₑ. Two bands of one spin meet at the edge, to within 5 meV. The other spin's edge lies about 4.15 eV lower.", "The gap of these bands, 0.95 eV, is well under HSE06's, 2.99, so their edges may be other states than the real ones, or have other shapes.", "The remaining notes are on the crystal's structure and ground state.", "The magnetic order is undecided, since the lowest states are too close to rank with confidence."]}, "run_times": {"this_property": ["r²SCAN single point with band energies, 6 runs (23 atoms, 240 k-points, spin-polarised): from 19 s (bands at 1 k-point) to 66 s (bands at 96 k-points) on 16 vCPUs, summing to 4.1 min.", "BoltzTraP2, band interpolation and Boltzmann transport (23 atoms, 11 bands, 210 irreducible k-points): 8 s on 4 vCPUs (AMD EPYC).", "Together these used 66 vCPU-minutes."]}}